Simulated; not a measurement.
{"series": "Defects on a site of Ga in β-Ga2O3, at the charge -2", "what_changes": "the guest", "about": "These values are gathered from the members' own records, and the series may have further members that aren't given here. A pair of members is compared in the methods that have both. The methods disagree on it if two put it in opposite orders, each by more than any stated margin, and it's otherwise too close to tell if one is within that margin. Signs are counted likewise. A percentage is null where the mean size is within the margin. Agreement between methods doesn't show that they're right.", "quantities": [{"quantity": "the relaxation volume with the Fermi level tied to the valence band's edge, in Å³", "methods_and_checks": ["Plane-wave PAW DFT, from supercells' stresses, with each method on its own lattice. Against measurements, and as a share of their mean size, HSE06 missed the volumes of 12 dopants in Si, Ge, GaAs and diamond by 20% on average, the pressure shifts of 16 levels in Si, Ge, GaAs and InP by 19%, and the traceless dipoles of 6 defects in Si and diamond by 26%, with every clear sign right. Most of those levels' shifts are largely the band's own. No other host was checked, and so no oxide or nitride."], "members": [{"member": "K on a site of Ga", "HSE06": 18.3, "DD-r²SCAN": 17.6, "r²SCAN": 18.3}, {"member": "Li on a site of Ga", "HSE06": 3.6, "DD-r²SCAN": 3.2, "r²SCAN": 3.3, "HSEsol": 3.0}, {"member": "Na on a site of Ga", "HSE06": 9.6, "DD-r²SCAN": 8.9, "r²SCAN": 9.4, "HSEsol": 8.9}], "agreement": {"margin": 0.7, "all methods": {"on_each_member's_sign": {"agree": 3, "disagree": 0}, "on_each_pair's_order": {"agree": 3, "disagree": 0}}, "DD-r²SCAN against HSE06": {"on_each_member's_sign": {"agree": 3, "disagree": 0}, "on_each_pair's_order": {"agree": 3, "disagree": 0}, "mean_difference": -0.6, "mean_absolute_difference_as_percent_of_the_mean_size": 5.7, "mean_absolute_difference_in_changes_between_members_as_percent_of_their_mean_size": 2.0}, "r²SCAN against HSE06": {"on_each_member's_sign": {"agree": 3, "disagree": 0}, "on_each_pair's_order": {"agree": 3, "disagree": 0}, "mean_difference": -0.167, "mean_absolute_difference_as_percent_of_the_mean_size": 1.6, "mean_absolute_difference_in_changes_between_members_as_percent_of_their_mean_size": 2.0}, "HSEsol against HSE06": {"on_each_member's_sign": {"agree": 2, "disagree": 0}, "on_each_pair's_order": {"agree": 1, "disagree": 0}, "mean_difference": -0.65, "mean_absolute_difference_as_percent_of_the_mean_size": 9.8, "mean_absolute_difference_in_changes_between_members_as_percent_of_their_mean_size": 1.7}}}]}